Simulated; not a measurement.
{"formula": "BaGeB2Se6", "space_group": "P1", "property": "orbital make-up of the electronic states", "method": {"name": "r²SCAN, with Löwdin's projections of the states", "program": "our DFT code", "known_error": "In our tests on 61 crystals, our DFT code and VASP agreed within 0.05 eV on a centre and 1 point on a share nine times in ten, but another choice of orbitals often changes a share by 10 to 60% of itself, and typically moves a centre by 0.1 eV, or by 0.3 for an early metal's d and 0.7 for a metal's p."}, "notes": ["Our DFT code projects the states on free atoms' orbitals, made orthogonal by Löwdin's method, and our own script averages over energy, so counts and shares are approximate.", "A shell's centre is the mean energy of the middle 80% of its filled states, over all its element's atoms, and its marks are the means around their 10% and 90% points. Its count includes its share of the bonds, so a formally empty shell has one too.", "Energies are from the valence-band top, and states are counted down to −17 eV. A shell may have gaps between its marks, so its centre is a mean and needn't be a level. Weight in a distant band can pull a mark far out, and the centre too.", "The shares of the highest filled and the lowest empty state are means over any states that are degenerate with them. Those within 0.3 eV can differ, since a flatter band nearby can outweigh that state.", "The rest of the states lies in shells that aren't named, such as most elements' outer s, or in no orbital, as between the atoms. Most metals' empty p shells aren't projected on, so their neighbours' counts and shares take in part of that weight.", "The empty d shell of Ba is projected on for the shares, and not for the counts.", "The d shell of Ba is wide enough to take in part of the neighbours' states, so its weight in the filled states can be too high.", "These states are calculated without spin–orbit coupling, which would split Ba 5p and Se 4p.", "The remaining notes are on the crystal's structure and ground state.", "The gap in r²SCAN is typically 20 to 30% too narrow, by our tests."], "values": {"filled_shells": {"Ba 5p": {"electrons_per_atom": 6.0, "centre_eV": -12.77, "lower_mark_eV": -13.2, "upper_mark_eV": -12.4}, "Ge 4s": {"electrons_per_atom": 1.3, "centre_eV": -9.46, "lower_mark_eV": -14.4, "upper_mark_eV": -5.2}, "Ge 4p": {"electrons_per_atom": 2.3, "centre_eV": null, "lower_mark_eV": null, "upper_mark_eV": -1.7}, "B 2p": {"electrons_per_atom": 2.3, "centre_eV": null, "lower_mark_eV": null, "upper_mark_eV": -1.7}, "Se 4p": {"electrons_per_atom": 4.4, "centre_eV": -2.48, "lower_mark_eV": -6.1, "upper_mark_eV": -0.4}}, "shares_within_0.3_eV_of_the_valence_band_top_percent": {"Se 4p": 91, "Ba 5d": 4, "B 2p": 2, "Ge 4p": 1, "the rest": 3}, "shares_within_0.3_eV_of_the_conduction_band_bottom_percent": {"Se 4p": 51, "Ge 4s": 26, "Ba 5d": 7, "B 2p": 4, "Ge 4p": 2, "the rest": 10}, "shares_of_the_highest_filled_state_percent": {"Se 4p": 92, "B 2p": 2, "Ba 5d": 2, "the rest": 3}, "shares_of_the_lowest_empty_state_percent": {"Se 4p": 52, "Ge 4s": 27, "Ba 5d": 7, "B 2p": 3, "Ge 4p": 1, "the rest": 9}}, "structure": {"cell": {"a": 6.151, "b": 6.289, "c": 6.422, "alpha": 102.78, "beta": 98.16, "gamma": 100.88}, "sites": [["Ba", "1a", 0, 0, 0], ["Ge", "1a", 0.4555, 0.2016, 0.5928], ["B", "1a", 0.185, 0.6051, 0.4301], ["B", "1a", 0.6118, 0.4665, 0.1904], ["Se", "1a", 0.1144, 0.3165, 0.5376], ["Se", "1a", 0.3106, 0.565, 0.1492], ["Se", "1a", 0.3901, 0.8558, 0.6922], ["Se", "1a", 0.5648, 0.1526, 0.2479], ["Se", "1a", 0.7351, 0.4302, 0.8992], ["Se", "1a", 0.8817, 0.7108, 0.3939]], "relaxed_in": "r²SCAN", "starting_structure": "a guess, made by putting other elements into another crystal's structure, and relaxing or resizing it with learned potentials"}, "ground_state": {"method": "r²SCAN", "program": "our DFT code", "energy_above_hull_meV_per_atom": 0, "magnetic_order": "none"}, "notes_on_the_results": {"notes": ["Part of Ge 4p lies far down, among the s bands, which pull its lower mark down to −13.3 eV, and can pull its centre too, which comes out at −5.34 eV, so neither is given as a value.", "Part of B 2p lies far down, among the s bands, which pull its lower mark down to −13.0 eV, and can pull its centre too, which comes out at −5.66 eV, so neither is given as a value.", "The highest energy at which Ba 5p holds most of the states is −12.70 eV, with no empty range between that and the next filled states."]}, "run_times": {"this_property": ["Our DFT code, r²SCAN single point with density of states, 2 runs (10 atoms, 100 k-points, 900-point k-mesh for the density of states): 73 to 82 s each on 16 vCPUs (AMD EPYC).", "Of these, the runs added for the analysis of the shells (methods run: r²SCAN) used 19 vCPU-minutes.", "Of these, the runs added for the analysis of the band edges (methods run: r²SCAN) used 22 vCPU-minutes.", "A calculation may also rest on runs that weren't added for it."]}}